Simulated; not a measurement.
{"material": "R-3m Al₄C₃(0001) on R-3m KPrS₂(0001)", "family": "junctions of semiconductors and insulators", "design": {"substrate": "KPrS2", "film": "Al4C3", "fit": 1}, "method": "One abrupt interface between two stoichiometric slabs in vacuum, at 0 K, with the film strained to the substrate. Indices are on the axes of each space group's standard setting. Each crystal was relaxed beforehand in r²SCAN+rVV10 in VASP. The learned potential PET-MAD ranked its faces and endings, and with D3 chose the arrangement, and but for magnetic metals and some other magnets set the film's thinning and inner displacements and each slab's far face, which DFT holds as they are. r²SCAN+rVV10 in our DFT code (PAW, 480 eV, dipole correction) relaxed up to 6 Å on each side of the interface, and the same atoms of each slab alone, for up to three pairs of endings. The values are those of the pair with the highest work of separation less the cost of its two cuts, which is the potential's less what the bare slabs gain in DFT. Band edges are those of the unstrained bulk crystals in HSE06, plus any spin–orbit shift from r²SCAN in VASP, lined up by the atoms' potentials in each slab's middle, and followed to the interface along any field there.", "check_against_measurements": {"summary": "The valence offsets were compared with published measurements on 103 pairs, whatever face was measured, and the conduction offsets on 40, many of them derived from measured gaps. They were 0.91 and 0.93 eV off (root mean square). Half of the valence offsets were within 0.38 eV, but 19 missed by over 1 eV, and the worst by 3.9 eV. Sorted afterwards, those with a face that is said to be made neutral by a partly filled plane, or with a warning of a field, did no better than predicting no change, and those with a gap of over 6 eV were about 1.2 eV off. The work and the dipole are unchecked. About a fifth of the library was added after this comparison: most of its magnets, ordered alloys and semimetals, every crystal of over 24 atoms, and those with Pr, Nd or a noble gas.", "properties": {"valence offset": {"bar": "missed, with a mean error in a change of 0.92 eV, against a bar of 0.35 and 1.76 for predicting no change", "least_change_taken_as_resolved": "0.95 eV"}, "conduction offset": {"bar": "missed, with a mean error in a change of 0.70 eV, against a bar of 0.35 and 1.42 for predicting no change", "least_change_taken_as_resolved": "0.95 eV"}}}, "known_limit": "Our DFT code often warns that a k-mesh, which is shifted off Γ, lacks the crystal's symmetry. For 107 bulk crystals with that warning, the HSE06 gaps were within 0.1 eV of VASP's. Its effect on the slabs is untested.", "warnings": ["The 4f electrons of Pr are held in the core, as for a trivalent atom, by pslibrary's PAW files with an added f projector that was set by agreement with VASP.", "In real KPrS₂, 4f levels can lie inside this gap, which may then be narrower, and neither code has them.", "Nothing tests how far the two crystals would react in time, or whether this interface could be grown. Other faces, endings or oxygen contents can give very different values."], "caution": "Some of these results are doubtful; see the notes after them.", "substrate": {"formula": "KPrS2", "space_group": "R-3m", "lattice_lengths_A": [4.207, 4.207, 21.896], "face": "(0001)", "cells_in_the_ending": 2, "outer_planes_before_relaxing": "K, S₂ at 2.1 Å", "on_the_relaxed_bare_face": "each element's outermost atom lies at a depth of 0.0 Å for K, 1.7 Å for S and 3.3 Å for Pr", "hse06_gap_eV": 3.08, "r2scan_rvv10_gap_without_spin_orbit_coupling_eV": 2.54, "spin_orbit_coupling_included": true, "bare_ionisation_energy_eV": 2.84, "bare_electron_affinity_eV": -0.24}, "film": {"formula": "Al4C3", "space_group": "R-3m", "lattice_lengths_A": [3.33, 3.33, 24.898], "face": "(0001)", "cells_in_the_ending": 1, "outer_planes_before_relaxing": "Al, C at 0.3 Å, Al at 2.2 Å", "on_the_relaxed_bare_face": "each element's outermost atom lies at a depth of 0.0 Å for Al and 0.3 Å for C", "note": "The lattice lengths are the unstrained crystal's, and the bare levels the strained film's.", "hse06_gap_eV": 2.14, "r2scan_rvv10_gap_without_spin_orbit_coupling_eV": 1.67, "spin_orbit_coupling_included": false, "bare_ionisation_energy_eV": 3.79, "bare_electron_affinity_eV": 1.65}, "fit": "7 cells of Al₄C₃(0001) on 4 of KPrS₂(0001), with [1-540] along [2-1-10], in 61.3 Å² and 195 atoms; the film is strained by −4.5% and −4.5% in the plane and +0.8% along its normal", "values": {"valence_offset_eV": -0.5, "conduction_offset_eV": -1.43, "work_of_separation_J_per_m2": 0.21, "shortest_distance_across_A": 3.08, "interface_dipole_eV": 0.46, "alignment": "staggered (type II), with the lower conduction edge in Al₄C₃ and the higher valence edge in KPrS₂"}, "standard_errors": {}, "definitions": {"valence_offset_eV": "The film's valence edge less the substrate's.", "conduction_offset_eV": "The film's conduction edge less the substrate's.", "work_of_separation_J_per_m2": "The energy to part the interface into two relaxed slabs, with the film still strained.", "shortest_distance_across_A": "The shortest distance between an atom of the substrate and one of the film.", "interface_dipole_eV": "How far joining raises the film's levels against the substrate's, from where a common vacuum level puts them."}, "search": ["the learned potential PET-MAD, with D3's dispersion, relaxed 32 placings, and has a work of separation of 0.24 J/m² for this one", "KPrS₂(0001) is made neutral by a partly filled outer plane, and ends, before relaxing and in 2 cells of its face, in K, S₂ at 2.1 Å", "Al₄C₃ ends, before relaxing and in one cell of its face, in Al, C at 0.3 Å, Al at 2.2 Å", "the potential has no spin, and was given La in place of Pr"], "other_endings": [], "bonding": "shortest distance across 3.08 Å (Al–K, the film's atom first); contacts within 1.17 times their covalent radii and 0.7 Å of both atoms' shortest: Al–K 6.5 per nm² at 3.08–3.56 Å", "structure": {"cell_A": [[4.207, 7.287, 0.0], [-8.415, 0.0, 0.0], [0.0, 0.0, 60.48]], "symbols": "K S S Pr Pr S S K K S S Pr Pr S S K K S S Pr Pr S S K K S S Pr Pr S S K K S S Pr Pr S S K K S S Pr Pr S S K Al C Al C Al C Al Al C Al C Al C Al Al C Al C Al C Al Al C Al C Al C Al Al C Al C Al C Al Al C Al C Al C Al Al C Al C Al C Al Al C Al C Al C Al Al C Al C Al C Al Al C Al C Al C Al Al C Al C Al C Al Al C Al C Al C Al Al C Al C Al C Al Al C Al C Al C Al Al C Al C Al C Al Al C Al C Al C Al Al C Al C Al C Al Al C Al C Al C Al Al C Al C Al C Al Al C Al C Al C Al Al C Al C Al C Al", "substrate_atoms": 48, "positions_from_the_learned_potential_A": [[-2.11, 3.67, 6.59], [-4.21, 2.46, 8.35], [-2.11, 6.05, 8.42], [-2.11, 1.2, 9.91], [-0.01, 4.88, 9.99], [-4.21, 0.03, 11.52], [-2.11, 3.61, 11.53], [-0.0, 2.43, 13.6], [-2.1, 6.07, 13.6], [-2.1, 1.21, 15.7], [-4.21, 4.86, 15.7], [-0.0, 7.29, 17.24], [-2.1, 3.64, 17.24], [-2.1, 6.07, 18.79], [-0.0, 2.43, 18.79], [-2.1, 1.21, 20.89], [-0.0, 4.86, 20.89], [-0.0, 7.26, 22.93], [-2.1, 3.67, 22.92], [-2.1, 6.09, 24.56], [0.0, 2.41, 24.47], [0.01, 4.82, 26.08], [-2.1, 1.25, 26.01], [-2.12, 3.6, 27.84], [2.1, 3.67, 6.59], [-0.0, 2.46, 8.35], [2.1, 6.05, 8.42], [-6.31, 1.2, 9.91], [-4.21, 4.88, 9.99], [-0.0, 0.03, 11.52], [-6.31, 3.61, 11.53], [-4.21, 2.43, 13.6], [2.1, 6.07, 13.6], [-6.31, 1.21, 15.7], [0.0, 4.86, 15.7], [4.21, 7.29, 17.24], [2.1, 3.64, 17.24], [2.1, 6.07, 18.79], [-4.21, 2.43, 18.79], [-6.31, 1.21, 20.89], [-4.21, 4.86, 20.89], [-4.21, 7.26, 22.93], [2.1, 3.67, 22.92], [2.1, 6.1, 24.57], [-4.21, 2.41, 24.47], [-4.22, 4.83, 26.09], [-6.31, 1.23, 26.0], [-6.33, 3.55, 27.87], [-5.38, 4.87, 53.89], [1.23, 5.21, 53.57], [1.24, 5.22, 51.65], [-5.38, 4.87, 50.62], [1.84, 3.48, 49.63], [1.83, 3.48, 47.72], [-5.38, 4.87, 47.36], [1.83, 3.48, 45.54], [-5.38, 4.87, 45.18], [-5.38, 4.87, 43.27], [1.83, 3.48, 42.27], [-4.78, 3.14, 41.27], [-4.78, 3.13, 39.36], [1.83, 3.48, 39.0], [0.63, 2.09, 37.17], [1.83, 3.48, 36.81], [1.84, 3.48, 34.91], [1.24, 5.22, 33.9], [-5.37, 4.88, 32.89], [-5.39, 4.86, 30.93], [-4.18, 6.25, 30.62], [-5.98, 1.74, 53.89], [0.63, 2.09, 53.57], [0.63, 2.1, 51.65], [-5.98, 1.75, 50.62], [-7.18, 0.36, 49.63], [-7.18, 0.36, 47.72], [-5.98, 1.75, 47.36], [-7.18, 0.36, 45.54], [-5.98, 1.75, 45.18], [-5.98, 1.75, 43.27], [-7.18, 0.36, 42.27], [-5.38, 0.01, 41.27], [-5.38, 0.01, 39.36], [-7.18, 0.36, 39.0], [-4.18, 6.26, 37.17], [-7.18, 0.36, 36.81], [-7.18, 0.36, 34.91], [0.63, 2.09, 33.9], [-5.98, 1.73, 32.89], [-5.99, 1.74, 30.94], [-4.76, 3.12, 30.77], [-2.98, 2.78, 53.89], [-4.78, 3.13, 53.57], [-4.78, 3.14, 51.65], [-2.97, 2.79, 50.62], [-4.17, 1.4, 49.63], [-4.18, 1.4, 47.72], [-2.97, 2.79, 47.36], [-4.18, 1.4, 45.54], [-2.98, 2.79, 45.18], [-2.97, 2.79, 43.27], [-4.18, 1.4, 42.27], [-2.37, 1.05, 41.27], [-2.37, 1.05, 39.36], [-4.18, 1.4, 39.0], [-5.38, 0.01, 37.17], [-4.18, 1.4, 36.81], [-4.18, 1.4, 34.91], [-4.78, 3.13, 33.89], [-2.96, 2.76, 32.91], [-2.95, 2.78, 30.97], [-1.76, 4.19, 30.85], [-2.37, 5.91, 53.89], [-4.18, 6.25, 53.57], [-4.17, 6.26, 51.65], [-2.37, 5.91, 50.62], [-3.57, 4.52, 49.63], [-3.58, 4.52, 47.72], [-2.37, 5.91, 47.36], [-3.58, 4.52, 45.54], [-2.38, 5.91, 45.18], [-2.37, 5.91, 43.27], [-3.58, 4.52, 42.27], [-1.77, 4.18, 41.27], [-1.77, 4.18, 39.36], [-3.58, 4.52, 39.0], [-4.78, 3.14, 37.17], [-3.58, 4.52, 36.81], [-3.57, 4.52, 34.9], [-4.18, 6.26, 33.91], [-2.38, 5.95, 32.9], [-2.39, 5.93, 30.96], [-5.39, 0.01, 30.61], [0.63, 6.95, 53.89], [-5.38, 0.01, 53.57], [-5.38, 0.01, 51.65], [0.63, 6.95, 50.62], [-0.57, 5.56, 49.63], [-0.57, 5.56, 47.72], [0.63, 6.95, 47.36], [-0.57, 5.56, 45.54], [0.63, 6.95, 45.18], [0.63, 6.95, 43.27], [-0.57, 5.57, 42.27], [1.23, 5.22, 41.27], [1.23, 5.22, 39.36], [-0.57, 5.56, 39.0], [-1.77, 4.18, 37.17], [-0.57, 5.56, 36.81], [-0.57, 5.56, 34.91], [-5.38, 0.01, 33.92], [0.62, 6.96, 32.9], [0.61, 6.97, 30.97], [-2.38, 1.03, 30.65], [-0.57, 0.7, 53.89], [-2.37, 1.05, 53.57], [-2.37, 1.05, 51.65], [-0.57, 0.71, 50.62], [2.44, 6.6, 49.63], [2.43, 6.6, 47.72], [-0.57, 0.71, 47.36], [2.43, 6.61, 45.54], [-0.57, 0.71, 45.18], [-0.57, 0.71, 43.27], [2.43, 6.61, 42.27], [-4.18, 6.26, 41.27], [-4.18, 6.26, 39.36], [2.43, 6.6, 39.0], [1.23, 5.22, 37.17], [2.43, 6.61, 36.81], [2.43, 6.6, 34.91], [-2.37, 1.05, 33.92], [-0.58, 0.69, 32.9], [-0.59, 0.68, 30.97], [0.61, 2.07, 30.72], [0.03, 3.83, 53.89], [-1.77, 4.17, 53.57], [-1.77, 4.18, 51.65], [0.03, 3.83, 50.62], [-1.17, 2.44, 49.63], [-1.17, 2.44, 47.72], [0.03, 3.83, 47.36], [-1.17, 2.44, 45.54], [0.03, 3.83, 45.18], [0.03, 3.83, 43.27], [-1.17, 2.44, 42.27], [0.63, 2.09, 41.27], [0.63, 2.09, 39.36], [-1.17, 2.44, 39.0], [-2.38, 1.05, 37.17], [-1.17, 2.44, 36.81], [-1.17, 2.44, 34.91], [-1.77, 4.18, 33.88], [0.06, 3.82, 32.91], [0.05, 3.82, 30.97], [1.22, 5.24, 30.7]], "relaxed_positions_A": [[-2.11, 3.67, 6.59], [-4.21, 2.46, 8.35], [-2.11, 6.05, 8.42], [-2.11, 1.2, 9.91], [-0.01, 4.88, 9.99], [-4.21, 0.03, 11.52], [-2.11, 3.61, 11.53], [0.0, 2.43, 13.6], [-2.1, 6.07, 13.6], [-2.1, 1.21, 15.7], [-4.21, 4.86, 15.7], [0.0, 7.29, 17.24], [-2.1, 3.64, 17.24], [-2.1, 6.07, 18.79], [0.0, 2.43, 18.79], [-2.1, 1.21, 20.89], [0.0, 4.86, 20.89], [-0.01, 7.26, 22.99], [-2.11, 3.66, 22.99], [-2.11, 6.1, 24.57], [-0.01, 2.4, 24.51], [-0.0, 4.84, 26.09], [-2.11, 1.22, 26.07], [-2.12, 3.6, 27.79], [2.1, 3.67, 6.59], [-0.0, 2.46, 8.35], [2.1, 6.05, 8.42], [-6.31, 1.2, 9.91], [-4.21, 4.88, 9.99], [-0.0, 0.03, 11.52], [-6.31, 3.61, 11.53], [-4.21, 2.43, 13.6], [2.1, 6.07, 13.6], [-6.31, 1.21, 15.7], [0.0, 4.86, 15.7], [4.21, 7.29, 17.24], [2.1, 3.64, 17.24], [2.1, 6.07, 18.79], [-4.21, 2.43, 18.79], [-6.31, 1.21, 20.89], [-4.21, 4.86, 20.89], [-4.21, 7.26, 22.99], [2.1, 3.66, 22.98], [2.1, 6.09, 24.57], [-4.22, 2.4, 24.51], [-4.22, 4.85, 26.09], [-6.32, 1.22, 26.07], [-6.33, 3.61, 27.82], [-5.37, 4.87, 53.9], [1.24, 5.21, 53.59], [1.24, 5.22, 51.66], [-5.37, 4.87, 50.63], [1.84, 3.48, 49.64], [1.84, 3.48, 47.74], [-5.37, 4.87, 47.37], [1.84, 3.48, 45.55], [-5.37, 4.87, 45.19], [-5.37, 4.87, 43.28], [1.84, 3.48, 42.28], [-4.77, 3.14, 41.28], [-4.77, 3.13, 39.37], [1.84, 3.48, 39.01], [0.64, 2.09, 37.18], [1.84, 3.48, 36.82], [1.85, 3.48, 34.91], [1.24, 5.22, 33.9], [-5.37, 4.88, 32.88], [-5.38, 4.87, 30.94], [-4.17, 6.26, 30.61], [-5.97, 1.74, 53.9], [0.64, 2.09, 53.59], [0.64, 2.1, 51.66], [-5.97, 1.75, 50.63], [-7.17, 0.36, 49.64], [-7.18, 0.36, 47.74], [-5.97, 1.75, 47.37], [-7.18, 0.36, 45.55], [-5.98, 1.75, 45.19], [-5.97, 1.75, 43.28], [-7.18, 0.36, 42.28], [-5.37, 0.01, 41.28], [-5.37, 0.01, 39.37], [-7.18, 0.36, 39.01], [-4.17, 6.26, 37.18], [-7.18, 0.36, 36.82], [-7.18, 0.36, 34.91], [0.64, 2.09, 33.9], [-5.98, 1.73, 32.89], [-5.98, 1.75, 30.95], [-4.76, 3.13, 30.73], [-2.97, 2.78, 53.9], [-4.77, 3.13, 53.59], [-4.77, 3.14, 51.66], [-2.97, 2.79, 50.63], [-4.17, 1.4, 49.64], [-4.17, 1.4, 47.74], [-2.97, 2.79, 47.37], [-4.17, 1.4, 45.55], [-2.97, 2.79, 45.19], [-2.97, 2.79, 43.28], [-4.17, 1.4, 42.28], [-2.37, 1.05, 41.28], [-2.37, 1.05, 39.37], [-4.17, 1.4, 39.01], [-5.37, 0.01, 37.18], [-4.17, 1.4, 36.82], [-4.18, 1.4, 34.91], [-4.77, 3.13, 33.89], [-2.96, 2.77, 32.9], [-2.95, 2.78, 30.97], [-1.75, 4.2, 30.79], [-2.37, 5.91, 53.9], [-4.17, 6.25, 53.59], [-4.17, 6.26, 51.66], [-2.37, 5.91, 50.63], [-3.57, 4.52, 49.64], [-3.57, 4.52, 47.74], [-2.37, 5.91, 47.37], [-3.57, 4.52, 45.55], [-2.37, 5.91, 45.19], [-2.37, 5.91, 43.28], [-3.57, 4.52, 42.28], [-1.77, 4.18, 41.28], [-1.77, 4.18, 39.37], [-3.57, 4.52, 39.01], [-4.77, 3.13, 37.18], [-3.57, 4.52, 36.82], [-3.57, 4.52, 34.91], [-4.17, 6.26, 33.91], [-2.38, 5.94, 32.9], [-2.38, 5.93, 30.97], [-5.38, 0.01, 30.61], [0.64, 6.95, 53.9], [-5.37, 0.01, 53.59], [-5.37, 0.01, 51.66], [0.64, 6.95, 50.63], [-0.56, 5.56, 49.64], [-0.56, 5.56, 47.74], [0.64, 6.95, 47.37], [-0.57, 5.56, 45.55], [0.64, 6.95, 45.19], [0.64, 6.95, 43.28], [-0.56, 5.57, 42.28], [1.24, 5.22, 41.28], [1.24, 5.22, 39.37], [-0.56, 5.56, 39.01], [-1.77, 4.18, 37.18], [-0.57, 5.56, 36.82], [-0.57, 5.56, 34.91], [-5.38, 0.01, 33.91], [0.63, 6.96, 32.9], [0.62, 6.96, 30.98], [-2.37, 1.04, 30.64], [-0.56, 0.7, 53.9], [-2.37, 1.05, 53.59], [-2.36, 1.05, 51.66], [-0.56, 0.71, 50.63], [2.44, 6.6, 49.64], [2.44, 6.6, 47.74], [-0.56, 0.71, 47.37], [2.44, 6.6, 45.55], [-0.57, 0.71, 45.19], [-0.56, 0.71, 43.28], [2.44, 6.61, 42.28], [-4.17, 6.26, 41.28], [-4.17, 6.26, 39.37], [2.44, 6.6, 39.01], [1.24, 5.22, 37.18], [2.44, 6.61, 36.82], [2.44, 6.6, 34.91], [-2.37, 1.05, 33.91], [-0.57, 0.7, 32.89], [-0.57, 0.69, 30.97], [0.63, 2.07, 30.68], [0.04, 3.82, 53.9], [-1.77, 4.17, 53.59], [-1.76, 4.18, 51.66], [0.04, 3.83, 50.63], [-1.16, 2.44, 49.64], [-1.17, 2.44, 47.74], [0.04, 3.83, 47.37], [-1.17, 2.44, 45.55], [0.04, 3.83, 45.19], [0.04, 3.83, 43.28], [-1.17, 2.44, 42.28], [0.64, 2.09, 41.28], [0.64, 2.09, 39.37], [-1.17, 2.44, 39.01], [-2.37, 1.05, 37.18], [-1.17, 2.44, 36.82], [-1.16, 2.44, 34.91], [-1.76, 4.18, 33.89], [0.06, 3.82, 32.9], [0.05, 3.82, 30.96], [1.23, 5.24, 30.69]], "largest_force_eV_per_A": 0.064}, "notes_on_the_results": {"warnings": ["KPrS₂'s bare levels, and so the dipole, are those of its partly filled plane, and may be far from a real surface's. So may the line-up, where the crystals hardly bond."]}, "run_times": ["structure search with the learned potential PET-MAD and D3 (195 atoms): 374 s on 16 vCPUs (AMD EPYC).", "r²SCAN+rVV10 potentials and edges of a bulk crystal in our DFT code, 2 runs (4 to 7 atoms): 5 s each on 16 vCPUs (AMD EPYC).", "HSE06 band edges of a bulk crystal in our DFT code (4 atoms): 12 s on 16 vCPUs (AMD EPYC).", "HSE06 band edges of a bulk crystal in our DFT code (7 atoms): 17 s on 16 vCPUs (AMD EPYC).", "r²SCAN+rVV10 relaxation of a slab in our DFT code, 3 runs (48 to 195 atoms): 47 to 243 s each on 16 vCPUs (Intel Xeon).", "r²SCAN+rVV10 single point of a slab in our DFT code, 3 runs (48 to 195 atoms): 61 to 148 s each on 16 vCPUs (AMD EPYC, Intel Xeon)."]}